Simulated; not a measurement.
{"material": "Cmce BaB₂Se₆(001) on R-3m RbNdS₂(10-11)", "family": "junctions of semiconductors and insulators", "design": {"substrate": "RbNdS2", "film": "BaB2Se6", "fit": 1}, "method": "One abrupt interface between two stoichiometric slabs in vacuum, at 0 K, with the film strained to the substrate. Indices are on the axes of each space group's standard setting. Each crystal was relaxed beforehand in r²SCAN+rVV10 in VASP. The learned potential PET-MAD ranked its faces and endings, and with D3 chose the arrangement, and but for magnetic metals and some other magnets set the film's thinning and inner displacements and each slab's far face, which DFT holds as they are. r²SCAN+rVV10 in our DFT code (PAW, 480 eV, dipole correction) relaxed up to 6 Å on each side of the interface, and the same atoms of each slab alone, for up to three pairs of endings. The values are those of the pair with the highest work of separation less the cost of its two cuts, which is the potential's less what the bare slabs gain in DFT. Band edges are those of the unstrained bulk crystals in HSE06, plus any spin–orbit shift from r²SCAN in VASP, lined up by the atoms' potentials in each slab's middle, and followed to the interface along any field there.", "check_against_measurements": {"summary": "The valence offsets were compared with published measurements on 103 pairs, whatever face was measured, and the conduction offsets on 40, many of them derived from measured gaps. They were 0.91 and 0.93 eV off (root mean square). Half of the valence offsets were within 0.38 eV, but 19 missed by over 1 eV, and the worst by 3.9 eV. Sorted afterwards, those with a face that is said to be made neutral by a partly filled plane, or with a warning of a field, did no better than predicting no change, and those with a gap of over 6 eV were about 1.2 eV off. The work and the dipole are unchecked. About a fifth of the library was added after this comparison: most of its magnets, ordered alloys and semimetals, every crystal of over 24 atoms, and those with Pr, Nd or a noble gas.", "properties": {"valence offset": {"bar": "missed, with a mean error in a change of 0.92 eV, against a bar of 0.35 and 1.76 for predicting no change", "least_change_taken_as_resolved": "0.95 eV"}, "conduction offset": {"bar": "missed, with a mean error in a change of 0.70 eV, against a bar of 0.35 and 1.42 for predicting no change", "least_change_taken_as_resolved": "0.95 eV"}}}, "warnings": ["The 4f electrons of Nd are held in the core, as for a trivalent atom, by pslibrary's PAW files with an added f projector that was set by agreement with VASP.", "In real RbNdS₂, 4f levels can lie inside this gap, which may then be narrower, and neither code has them.", "Nothing tests how far the two crystals would react in time, or whether this interface could be grown. Other faces, endings or oxygen contents can give very different values."], "caution": "Some of these results are doubtful; see the notes after them.", "substrate": {"formula": "RbNdS2", "space_group": "R-3m", "lattice_lengths_A": [4.196, 4.196, 22.913], "face": "(10-11)", "cells_in_the_ending": 2, "outer_planes_before_relaxing": "Rb, S₂ at 0.8 Å, Nd₂ at 1.8 Å, S₂ at 2.8 Å", "on_the_relaxed_bare_face": "each element's outermost atom lies at a depth of 0.0 Å for Rb, 0.9 Å for S and 2.0 Å for Nd", "hse06_gap_eV": 3.08, "r2scan_rvv10_gap_without_spin_orbit_coupling_eV": 2.53, "spin_orbit_coupling_included": true, "bare_ionisation_energy_eV": 4.93, "bare_electron_affinity_eV": 1.85}, "film": {"formula": "BaB2Se6", "space_group": "Cmce", "lattice_lengths_A": [11.283, 7.697, 10.299], "face": "(001)", "cells_in_the_ending": 1, "outer_planes_before_relaxing": "Se, Se₂ at 0.5 Å, BaB₂ at 1.4 Å, Se₂ at 2.4 Å", "on_the_relaxed_bare_face": "each element's outermost atom lies at a depth of 0.0 Å for Se, 1.4 Å for B and 1.6 Å for Ba", "note": "The lattice lengths are the unstrained crystal's, and the bare levels the strained film's.", "hse06_gap_eV": 2.59, "r2scan_rvv10_gap_without_spin_orbit_coupling_eV": 1.95, "spin_orbit_coupling_included": true, "bare_ionisation_energy_eV": 5.92, "bare_electron_affinity_eV": 3.33}, "fit": "3 cells of BaB₂Se₆(001) on 4 of RbNdS₂(10-11), with [010] along [01-1-1], in 129.8 Å² and 204 atoms; the film is strained by +4.3% and −4.4% in the plane and +0.3% along its normal", "values": {"valence_offset_eV": -0.39, "conduction_offset_eV": -0.88, "work_of_separation_J_per_m2": 0.21, "shortest_distance_across_A": 3.42, "interface_dipole_eV": 0.6, "alignment": "staggered (type II), with the lower conduction edge in BaB₂Se₆ and the higher valence edge in RbNdS₂"}, "standard_errors": {}, "definitions": {"valence_offset_eV": "The film's valence edge less the substrate's.", "conduction_offset_eV": "The film's conduction edge less the substrate's.", "work_of_separation_J_per_m2": "The energy to part the interface into two relaxed slabs, with the film still strained.", "shortest_distance_across_A": "The shortest distance between an atom of the substrate and one of the film.", "interface_dipole_eV": "How far joining raises the film's levels against the substrate's, from where a common vacuum level puts them."}, "search": ["the learned potential PET-MAD, with D3's dispersion, relaxed 32 placings, and has a work of separation of 0.27 J/m² for this one", "RbNdS₂(10-11) is made neutral by a partly filled outer plane, and ends, before relaxing and in 2 cells of its face, in Rb, S₂ at 0.8 Å, Nd₂ at 1.8 Å, S₂ at 2.8 Å", "BaB₂Se₆ ends, before relaxing and in one cell of its face, in Se, Se₂ at 0.5 Å, BaB₂ at 1.4 Å, Se₂ at 2.4 Å", "the potential has no spin, and was given La in place of Nd"], "other_endings": [], "bonding": "shortest distance across 3.42 Å (Se–Rb, the film's atom first); contacts within 1.17 times their covalent radii and 0.7 Å of both atoms' shortest: Se–Rb 4.6 per nm² at 3.42–3.71 Å", "structure": {"cell_A": [[-2.098, 7.733, 0.0], [-14.685, -7.733, 0.0], [0.0, 0.0, 56.0]], "symbols": "Rb S S Nd Nd S S Rb Rb S S Nd Nd S S Rb Rb S S Nd Nd S S Rb Rb S S Nd Nd S S Rb Rb S S Nd Nd S S Rb Rb S S Nd Nd S S Rb Rb S S Nd Nd S S Rb Rb S S Nd Nd S S Rb Rb S S Nd Nd S S Rb Rb S S Nd Nd S S Rb Rb S S Nd Nd S S Rb Rb S S Nd Nd S S Rb Se Se Se Ba B B Se Se Se Se Se Se Ba B B Se Se Se Se Se Se Ba B B Se Se Se Se Se Se Ba B B Se Se Se Se Se Se Ba B B Se Se Se Se Se Se Ba B B Se Se Se Se Se Se Ba B B Se Se Se Se Se Se Ba B B Se Se Se Se Se Se Ba B B Se Se Se Se Se Se Ba B B Se Se Se Se Se Se Ba B B Se Se Se Se Se Se Ba B B Se Se Se", "substrate_atoms": 96, "positions_from_the_learned_potential_A": [[-6.33, 4.46, 6.86], [-2.15, -1.04, 7.8], [-6.25, -0.97, 7.75], [-8.41, 0.41, 8.8], [-4.18, 0.51, 8.85], [-6.32, 2.35, 9.62], [-2.07, 2.29, 9.68], [-4.15, 4.76, 10.48], [-6.33, -2.96, 10.46], [-2.08, 7.23, 11.45], [-4.21, -0.5, 11.46], [-6.3, 1.31, 12.37], [-2.09, 1.29, 12.38], [-4.2, 3.0, 13.38], [-8.39, 3.0, 13.38], [-2.1, 5.46, 14.22], [-6.29, 5.46, 14.22], [-6.29, 0.18, 15.06], [-2.1, 0.18, 15.06], [-4.2, 1.87, 16.01], [-8.39, 1.87, 16.01], [-2.1, 3.57, 16.97], [-6.29, 3.57, 16.97], [-6.29, -1.71, 17.81], [-4.2, 6.03, 17.81], [-4.2, 0.75, 18.65], [-8.39, 0.75, 18.65], [-2.1, 2.44, 19.6], [-6.29, 2.44, 19.6], [-8.39, 4.14, 20.56], [-4.2, 4.14, 20.56], [-4.2, -1.14, 21.4], [-2.1, 6.59, 21.4], [-2.1, 1.32, 22.24], [-6.29, 1.32, 22.24], [-8.4, 3.02, 23.26], [-4.18, 3.02, 23.27], [-6.29, 4.81, 24.14], [-2.1, 4.8, 24.18], [-2.03, -0.44, 25.1], [-6.33, -0.45, 25.13], [-8.41, 2.0, 25.92], [-4.16, 1.99, 25.96], [-6.31, 3.8, 26.78], [-2.08, 3.91, 26.91], [-4.26, 5.37, 27.69], [-6.26, -2.4, 27.74], [-4.19, -0.04, 28.52], [-12.63, -3.27, 6.86], [-10.54, -1.04, 7.8], [-14.64, -0.97, 7.75], [-14.7, -7.32, 8.8], [-12.57, 0.51, 8.85], [-12.62, -5.38, 9.62], [-10.46, 2.29, 9.68], [-10.45, -2.98, 10.48], [-14.72, -2.96, 10.46], [-8.38, -0.5, 11.45], [-12.6, -0.5, 11.46], [-12.59, -6.42, 12.37], [-10.48, 1.29, 12.38], [-10.49, -4.73, 13.38], [-14.69, -4.73, 13.38], [-8.39, -2.28, 14.22], [-12.59, -2.28, 14.22], [-14.69, 0.18, 15.06], [-10.49, 0.18, 15.06], [-12.59, 1.87, 16.01], [-14.69, -5.86, 16.01], [-8.39, -4.16, 16.97], [-12.59, -4.16, 16.97], [-14.69, -1.71, 17.81], [-10.49, -1.71, 17.81], [-12.59, 0.75, 18.65], [-14.69, -6.99, 18.65], [-10.49, 2.44, 19.6], [-12.59, -5.29, 19.6], [-14.69, -3.59, 20.56], [-10.49, -3.59, 20.56], [-12.59, -1.14, 21.4], [-8.39, -1.14, 21.4], [-10.49, 1.32, 22.24], [-12.59, -6.42, 22.24], [-14.69, -4.69, 23.29], [-10.49, -4.72, 23.27], [-12.57, -2.93, 24.2], [-8.4, -2.93, 24.18], [-10.43, -0.49, 25.17], [-14.75, -0.44, 25.14], [-14.72, -5.7, 25.96], [-12.56, 1.96, 25.94], [-12.6, -3.97, 26.85], [-8.37, -3.88, 26.86], [-10.51, -2.49, 27.89], [-14.61, -2.34, 27.75], [-12.43, -0.09, 28.54], [-11.8, -1.48, 49.14], [-9.1, -3.22, 48.73], [-13.32, -4.26, 48.73], [-6.36, -1.07, 47.47], [-12.81, -2.58, 47.73], [-10.4, -2.01, 47.73], [-14.28, -1.51, 46.8], [-9.66, -0.38, 46.78], [-11.43, -3.0, 46.22], [-12.43, 0.68, 44.01], [-8.92, -0.25, 43.53], [-14.99, -1.74, 43.54], [-11.59, -2.4, 42.56], [-15.61, -3.4, 42.56], [-7.54, -1.4, 42.56], [-14.22, -4.54, 41.59], [-8.18, -3.05, 41.59], [-10.72, -5.49, 41.1], [-11.77, -1.62, 38.85], [-8.98, -3.26, 38.37], [-13.41, -4.34, 38.37], [-6.33, -1.11, 37.4], [-12.78, -2.69, 37.39], [-10.36, -2.11, 37.4], [-14.17, -1.54, 36.43], [-9.74, -0.46, 36.42], [-11.38, -3.18, 35.94], [-12.49, 0.84, 33.7], [-9.1, -0.28, 33.18], [-14.94, -1.68, 33.12], [-11.6, -2.39, 32.47], [-15.62, -3.31, 32.13], [-7.58, -1.32, 32.28], [-14.26, -4.49, 31.17], [-8.02, -3.0, 31.24], [-10.76, -5.28, 30.84], [-1.31, 1.1, 49.14], [-15.4, -0.65, 48.73], [-4.93, 6.05, 48.73], [-12.65, 1.51, 47.47], [-2.32, -0.0, 47.73], [-14.59, -7.16, 47.73], [-3.79, 1.06, 46.8], [-13.85, -5.53, 46.78], [-0.94, -0.42, 46.22], [-1.94, 3.26, 44.01], [-13.12, -5.41, 43.53], [-4.5, 0.84, 43.54], [-1.1, 0.18, 42.56], [-5.12, -0.82, 42.56], [-13.83, 1.18, 42.56], [-3.73, -1.97, 41.59], [-14.47, -0.48, 41.59], [-2.33, 4.82, 41.1], [-1.28, 0.95, 38.85], [-15.28, -0.68, 38.37], [-5.02, 5.97, 38.37], [-12.63, 1.46, 37.4], [-2.29, -0.11, 37.39], [-14.56, -7.27, 37.4], [-3.68, 1.04, 36.43], [-13.94, -5.61, 36.42], [-2.98, 7.13, 35.94], [-1.93, 3.43, 33.67], [-13.22, -5.33, 33.16], [-4.29, 0.89, 33.23], [-1.04, 0.21, 32.53], [-5.15, -0.72, 32.35], [-13.87, 1.31, 32.24], [-3.93, -2.0, 31.3], [-14.5, -0.32, 31.21], [-2.34, 4.9, 30.72], [-7.6, 3.67, 49.14], [-4.91, 1.93, 48.73], [-9.12, 0.89, 48.73], [-2.16, 4.09, 47.47], [-8.61, 2.57, 47.73], [-6.2, 3.15, 47.73], [-7.98, -4.09, 46.8], [-5.46, 4.78, 46.78], [-7.23, 2.16, 46.22], [-6.13, -1.9, 44.01], [-4.73, 4.9, 43.53], [-8.7, -4.32, 43.54], [-7.39, 2.76, 42.56], [-11.41, 1.76, 42.56], [-3.34, 3.75, 42.56], [-10.03, 0.61, 41.59], [-3.98, 2.1, 41.59], [-6.53, -0.33, 41.1], [-7.58, 3.53, 38.85], [-4.79, 1.89, 38.37], [-9.22, 0.81, 38.37], [-2.14, 4.04, 37.4], [-8.59, 2.47, 37.39], [-6.17, 3.04, 37.4], [-7.87, -4.12, 36.43], [-5.55, 4.7, 36.42], [-7.18, 1.97, 35.94], [-6.23, -1.69, 33.83], [-4.76, 4.91, 33.16], [-8.62, -4.24, 33.18], [-7.43, 2.83, 32.62], [-11.44, 1.86, 32.23], [-3.32, 3.85, 32.18], [-10.12, 0.67, 31.23], [-3.84, 2.13, 31.24], [-6.56, -0.11, 30.98]], "relaxed_positions_A": [[-6.33, 4.46, 6.86], [-2.15, -1.04, 7.8], [-6.25, -0.97, 7.75], [-8.41, 0.41, 8.8], [-4.18, 0.51, 8.85], [-6.32, 2.35, 9.62], [-2.07, 2.29, 9.68], [-4.15, 4.76, 10.48], [-6.33, -2.96, 10.46], [-2.08, 7.23, 11.45], [-4.21, -0.5, 11.46], [-6.3, 1.31, 12.37], [-2.09, 1.29, 12.38], [-4.2, 3.0, 13.38], [-8.39, 3.0, 13.38], [-2.1, 5.46, 14.22], [-6.29, 5.46, 14.22], [-6.29, 0.18, 15.06], [-2.1, 0.18, 15.06], [-4.2, 1.87, 16.01], [-8.39, 1.87, 16.01], [-2.1, 3.57, 16.97], [-6.29, 3.57, 16.97], [-6.29, -1.71, 17.81], [-4.2, 6.03, 17.81], [-4.2, 0.75, 18.65], [-8.39, 0.75, 18.65], [-2.1, 2.44, 19.6], [-6.29, 2.44, 19.6], [-8.39, 4.14, 20.56], [-4.2, 4.14, 20.56], [-4.2, -1.14, 21.4], [-2.1, 6.59, 21.4], [-2.1, 1.32, 22.24], [-6.29, 1.32, 22.24], [-8.4, 3.0, 23.2], [-4.19, 3.0, 23.19], [-6.3, 4.77, 24.08], [-2.1, 4.76, 24.11], [-2.04, -0.47, 25.08], [-6.35, -0.48, 25.11], [-8.42, 1.97, 25.84], [-4.17, 1.95, 25.88], [-6.31, 3.77, 26.62], [-2.08, 3.86, 26.71], [-4.26, 5.26, 27.66], [-6.26, -2.54, 27.75], [-4.2, -0.12, 28.43], [-12.63, -3.27, 6.86], [-10.54, -1.04, 7.8], [-14.64, -0.97, 7.75], [-14.7, -7.32, 8.8], [-12.57, 0.51, 8.85], [-12.62, -5.38, 9.62], [-10.46, 2.29, 9.68], [-10.45, -2.98, 10.48], [-14.72, -2.96, 10.46], [-8.38, -0.5, 11.45], [-12.6, -0.5, 11.46], [-12.59, -6.42, 12.37], [-10.48, 1.29, 12.38], [-10.49, -4.73, 13.38], [-14.69, -4.73, 13.38], [-8.39, -2.28, 14.22], [-12.59, -2.28, 14.22], [-14.69, 0.18, 15.06], [-10.49, 0.18, 15.06], [-12.59, 1.87, 16.01], [-14.69, -5.86, 16.01], [-8.39, -4.16, 16.97], [-12.59, -4.16, 16.97], [-14.69, -1.71, 17.81], [-10.49, -1.71, 17.81], [-12.59, 0.75, 18.65], [-14.69, -6.99, 18.65], [-10.49, 2.44, 19.6], [-12.59, -5.29, 19.6], [-14.69, -3.59, 20.56], [-10.49, -3.59, 20.56], [-12.59, -1.14, 21.4], [-8.39, -1.14, 21.4], [-10.49, 1.32, 22.24], [-12.59, -6.42, 22.24], [-14.69, -4.72, 23.21], [-10.49, -4.74, 23.2], [-12.57, -2.97, 24.12], [-8.4, -2.97, 24.12], [-10.43, -0.51, 25.14], [-14.75, -0.47, 25.11], [-14.72, -5.73, 25.86], [-12.57, 1.93, 25.86], [-12.6, -3.99, 26.67], [-8.38, -3.92, 26.7], [-10.52, -2.62, 27.88], [-14.62, -2.48, 27.75], [-12.45, -0.15, 28.43], [-11.8, -1.49, 49.08], [-9.1, -3.24, 48.67], [-13.32, -4.28, 48.67], [-6.36, -1.08, 47.41], [-12.8, -2.6, 47.67], [-10.4, -2.02, 47.67], [-14.28, -1.53, 46.74], [-9.66, -0.39, 46.73], [-11.43, -3.01, 46.17], [-12.43, 0.67, 43.96], [-8.92, -0.27, 43.47], [-14.99, -1.76, 43.48], [-11.59, -2.41, 42.51], [-15.61, -3.41, 42.5], [-7.54, -1.42, 42.51], [-14.22, -4.56, 41.53], [-8.18, -3.07, 41.54], [-10.72, -5.5, 41.05], [-11.77, -1.64, 38.8], [-8.98, -3.27, 38.31], [-13.41, -4.36, 38.31], [-6.33, -1.13, 37.34], [-12.78, -2.7, 37.33], [-10.36, -2.13, 37.35], [-14.17, -1.55, 36.37], [-9.74, -0.47, 36.37], [-11.37, -3.2, 35.89], [-12.46, 0.79, 33.67], [-9.08, -0.28, 33.13], [-14.9, -1.7, 33.11], [-11.58, -2.38, 32.26], [-15.62, -3.32, 32.12], [-7.57, -1.33, 32.23], [-14.25, -4.49, 31.14], [-8.05, -3.01, 31.19], [-10.75, -5.32, 30.8], [-1.31, 1.08, 49.08], [-15.4, -0.66, 48.67], [-4.92, 6.03, 48.67], [-12.65, 1.5, 47.41], [-2.32, -0.02, 47.67], [-14.59, -7.17, 47.67], [-3.79, 1.05, 46.74], [-13.85, -5.54, 46.73], [-0.94, -0.44, 46.17], [-1.94, 3.25, 43.96], [-13.12, -5.42, 43.47], [-4.5, 0.82, 43.48], [-1.1, 0.16, 42.51], [-5.12, -0.83, 42.5], [-13.83, 1.16, 42.51], [-3.73, -1.98, 41.53], [-14.47, -0.49, 41.54], [-2.33, 4.81, 41.05], [-1.28, 0.94, 38.8], [-15.28, -0.7, 38.31], [-5.02, 5.95, 38.31], [-12.63, 1.45, 37.34], [-2.29, -0.13, 37.33], [-14.56, -7.28, 37.35], [-3.68, 1.02, 36.37], [-13.94, -5.63, 36.37], [-2.98, 7.11, 35.89], [-1.92, 3.38, 33.65], [-13.21, -5.34, 33.12], [-4.31, 0.9, 33.2], [-1.04, 0.19, 32.42], [-5.15, -0.72, 32.32], [-13.86, 1.28, 32.21], [-3.89, -1.98, 31.28], [-14.47, -0.35, 31.19], [-2.35, 4.92, 30.73], [-7.6, 3.66, 49.08], [-4.91, 1.92, 48.67], [-9.12, 0.88, 48.67], [-2.16, 4.07, 47.41], [-8.61, 2.56, 47.67], [-6.2, 3.14, 47.67], [-7.98, -4.1, 46.74], [-5.46, 4.77, 46.73], [-7.23, 2.14, 46.17], [-6.13, -1.91, 43.96], [-4.72, 4.89, 43.47], [-8.7, -4.33, 43.48], [-7.39, 2.74, 42.51], [-11.41, 1.74, 42.5], [-3.34, 3.74, 42.51], [-10.03, 0.6, 41.53], [-3.98, 2.09, 41.54], [-6.53, -0.35, 41.05], [-7.58, 3.52, 38.8], [-4.79, 1.88, 38.31], [-9.22, 0.8, 38.31], [-2.14, 4.03, 37.34], [-8.59, 2.45, 37.33], [-6.17, 3.03, 37.35], [-7.87, -4.13, 36.37], [-5.55, 4.68, 36.37], [-7.18, 1.96, 35.89], [-6.21, -1.74, 33.77], [-4.77, 4.91, 33.15], [-8.63, -4.24, 33.15], [-7.44, 2.85, 32.49], [-11.44, 1.85, 32.21], [-3.32, 3.85, 32.18], [-10.11, 0.68, 31.19], [-3.88, 2.15, 31.21], [-6.56, -0.12, 30.94]], "largest_force_eV_per_A": 0.072}, "notes_on_the_results": {"warnings": ["RbNdS₂'s bare levels, and so the dipole, are those of its partly filled plane, and may be far from a real surface's. So may the line-up, where the crystals hardly bond."]}, "run_times": ["structure search with the learned potential PET-MAD and D3 (204 atoms): 401 s on 16 vCPUs (AMD EPYC).", "r²SCAN+rVV10 potentials and edges of a bulk crystal in our DFT code, 2 runs (4 to 18 atoms): 6 to 7 s each on 16 vCPUs (AMD EPYC).", "HSE06 band edges of a bulk crystal in our DFT code (4 atoms): 14 s on 16 vCPUs (AMD EPYC).", "HSE06 band edges of a bulk crystal in our DFT code (18 atoms): 23 s on 16 vCPUs (Intel Xeon).", "r²SCAN+rVV10 relaxation of a slab in our DFT code, 3 runs (96 to 204 atoms): 150 to 731 s each on 16 vCPUs (AMD EPYC).", "r²SCAN+rVV10 single point of a slab in our DFT code, 3 runs (96 to 204 atoms): 86 to 616 s each on 16 vCPUs (AMD EPYC, Intel Xeon)."]}